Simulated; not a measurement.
{"formula": "Fr2CuF8", "space_group": "I4/mmm", "property": "effective masses", "method": {"name": "r²SCAN without spin–orbit coupling or phonons, as the bare bands' conductivity masses, averaged over each edge's carriers at 300 K", "program": "The DFT code and BoltzTraP2 26.3.1"}, "notes": ["A carrier's mass is the harmonic mean over directions.", "The distance to the next band is the least at one k-point, among the states within 0.1 eV of the edge.", "The masses are averaged over magnetic domains.", "The moments are held in their order, which a real crystal may have lost at 300 K. Another order, even of nearly the same energy, can halve or double a heavy mass.", "Values are capped at 50 mₑ. A heavier mass is only rough, and the interpolation's noise can make it far too light.", "The remaining notes are on the crystal's structure and ground state.", "Nearly all the compounds of Fr from which the hull is built are copies of like elements' compounds, so a missing competing phase is likelier than usual.", "r²SCAN can choose the wrong magnetic order, or give one to a crystal that really has none."], "caution": "Some of these results are doubtful; see the notes after them.", "structure": {"cell": {"a": 6.388, "c": 9.792}, "sites": [["Fr", "4d", 0, 0.5, 0.25], ["Cu", "2a", 0, 0, 0], ["F", "4e", 0, 0, 0.1954], ["F", "4e", 0, 0, 0.4267], ["F", "8h", 0.1967, 0.1967, 0]], "relaxed_in": "r²SCAN", "starting_structure": "a guess, made by putting other elements into another crystal's structure, with its cell estimated from like compounds, by learned potentials and a fit to DFT's volumes"}, "values": {"electron_mass_mₑ": "over 50", "electron_masses_by_direction_mₑ": {"in the ab plane": 47, "along c": "over 50"}, "electron_density_of_states_mass_mₑ": 20, "effective_density_of_conduction_states_at_300_K_per_cm3": 2.3e+21, "distance_to_the_next_conduction_band_of_its_spin_eV": 0.53, "hole_mass_mₑ": 22, "hole_masses_by_direction_mₑ": {"in the ab plane": "over 50", "along c": 7.7}, "hole_density_of_states_mass_mₑ": 22, "effective_density_of_valence_states_at_300_K_per_cm3": 2.6e+21, "distance_to_the_next_valence_band_of_its_spin_eV": 0.49}, "ground_state": {"method": "r²SCAN", "program": "dft", "energy_above_hull_meV_per_atom": 0, "magnetic_order": "antiferromagnetic"}, "notes_on_the_results": {"notes": ["Electrons: 46.9 mₑ in the ab plane and 37000 along c, with a harmonic mean of 70. Their density-of-states mass, with all bands and valleys, is 20.5 mₑ. At the edge's own wavevector, the next band of its spin lies 0.54 eV higher. Among the states within 0.1 eV of the edge, that vertical distance falls to about 0.53 eV.", "Holes: 360 mₑ in the ab plane and 7.65 along c, with a harmonic mean of 22.0. Their density-of-states mass, with all bands and valleys, is 21.9 mₑ. At the edge's own wavevector, the next band of its spin lies 0.64 eV lower. Among the states within 0.1 eV of the edge, that vertical distance falls to about 0.49 eV.", "The gap of these bands, 0.66 eV, is well under HSE06's, 2.28, but HSE06 can overstate the gaps of such compounds, so either may be the nearer.", "The magnetic cell is twice as large as the crystal's primitive cell. That folds the bands, so the next band can be the same one, brought from another wavevector.", "The interpolation failed our checks on a uniform k-mesh of 168 points, so these masses are from one of 405, with any finer points near the band edges.", "The remaining notes are on the crystal's structure and ground state.", "The crystal's relaxation began in space group C2/m with 11 atoms in the primitive cell, and ended within 0.03 Å of the higher symmetry of space group I4/mmm.", "Without a U, the gap in r²SCAN of a compound with moments on an open d shell can be several times too narrow."], "on_the_method": {"known_error": "We have no test on magnets or on bands as narrow as its electrons' and holes', whose masses depend strongly on the functional, and whose real carriers often hop as small polarons."}}, "run_times": {"this_property": ["r²SCAN single point with band energies, 9 runs (22 atoms, 108 k-points, spin-polarised): from 2.1 min (bands at 203 k-points) to 9.6 min (bands at 86 k-points) on 16 vCPUs (Intel Xeon), summing to 45 min.", "r²SCAN single point with band energies, 2 runs (22 atoms, 108 k-points, bands at 1 k-point, spin-polarised): 3.1 to 4.2 min each on 4 vCPUs (Intel Xeon).", "BoltzTraP2, band interpolation and Boltzmann transport, 2 runs (22 atoms, 4 bands): 3 s (330 irreducible k-points) and 6 s (977 irreducible k-points) on 4 vCPUs (AMD EPYC).", "Together these used 12 vCPU-hours."]}}